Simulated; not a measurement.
{"formula": "CaAu(SeO3)2", "space_group": "C2/c", "property": "effective masses", "method": {"name": "r²SCAN without spin–orbit coupling or phonons, as the bare bands' conductivity masses, averaged over each edge's carriers at 300 K", "program": "The DFT code and BoltzTraP2 26.3.1"}, "notes": ["A carrier's mass is the harmonic mean over directions.", "The distance to the next band is the least at one k-point, among the states within 0.1 eV of the edge.", "The masses are averaged over magnetic domains.", "Spin–orbit coupling on its heavy atoms can change the masses markedly.", "The moments are held in their order, which a real crystal may have lost at 300 K. Another order, even of nearly the same energy, can halve or double a heavy mass.", "Values are capped at 50 mₑ. A heavier mass is only rough, and the interpolation's noise can make it far too light.", "The remaining notes are on the crystal's structure and ground state.", "r²SCAN can choose the wrong magnetic order, or give one to a crystal that really has none."], "caution": "Some of these results are doubtful; see the notes after them.", "values": {"electron_mass_mₑ": 13, "electron_masses_by_direction_mₑ": {"along b": 4.7, "at 15° from the normal to the bc plane": "over 50", "at 15° from c": "over 50"}, "electron_density_of_states_mass_mₑ": 14, "effective_density_of_conduction_states_at_300_K_per_cm3": 1.3e+21, "distance_to_the_next_conduction_band_of_its_spin_eV": 0.0, "hole_mass_mₑ": "over 50", "hole_masses_by_direction_mₑ": {"along b": 44, "normal to the bc plane": "over 50", "along c": "over 50"}, "hole_density_of_states_mass_mₑ": 19, "effective_density_of_valence_states_at_300_K_per_cm3": 2.1e+21, "distance_to_the_next_valence_band_of_its_spin_eV": 0.0}, "structure": {"cell": {"a": 7.767, "b": 5.279, "c": 14.977, "beta": 87.44}, "sites": [["Ca", "4e", 0, 0.0725, 0.25], ["Au", "4a", 0, 0, 0], ["Se", "8f", 0.134, 0.5024, 0.3916], ["O", "8f", 0.042, 0.2987, 0.0977], ["O", "8f", 0.0313, 0.2101, 0.878], ["O", "8f", 0.2007, 0.4333, 0.2873]], "relaxed_in": "r²SCAN", "starting_structure": "a guess, made by putting other elements into a known structure and scaling its cell"}, "ground_state": {"method": "r²SCAN", "program": "dft", "energy_above_hull_meV_per_atom": 88, "magnetic_order": "antiferromagnetic"}, "notes_on_the_results": {"notes": ["Electrons: 4.70 mₑ along b, 130 at 15° from the normal to the bc plane and 300 at 15° from c, with a harmonic mean of 13.4. Their density-of-states mass, with all bands and valleys, is 13.7 mₑ. At the edge's own wavevector, the next band of its spin lies 0.02 eV higher. Among the states within 0.1 eV of the edge, that vertical distance falls to zero.", "Holes: 43.7 mₑ along b, 110 normal to the bc plane and 870 along c, with a harmonic mean of 90. Their density-of-states mass, with all bands and valleys, is 19.0 mₑ. At the edge's own wavevector, the next band of its spin lies 0.02 eV lower. Among the states within 0.1 eV of the edge, that vertical distance falls to zero.", "The gap of these bands, 1.07 eV, is well under HSE06's, 2.33, so their edges may be other states than the real ones, or have other shapes.", "The magnetic cell is twice as large as the crystal's primitive cell. That folds the bands, so the next band can be the same one, brought from another wavevector.", "The remaining notes are on the crystal's structure and ground state.", "Without a U, the gap in r²SCAN of a compound with moments on an open d shell can be several times too narrow."], "on_the_method": {"known_error": "We have no test on magnets or on bands as narrow as its electrons' and holes', whose masses depend strongly on the functional, and whose real carriers often hop as small polarons."}}, "run_times": {"this_property": ["r²SCAN single point with band energies, 5 runs (40 atoms, 64 k-points, spin-polarised): from 52 s (bands at 1 k-point) to 6.0 min (bands at 320 k-points) on 16 vCPUs (AMD EPYC), summing to 18 min.", "BoltzTraP2, band interpolation and Boltzmann transport (40 atoms, 8 bands, 235 irreducible k-points): 4 s on 4 vCPUs (AMD EPYC).", "Together these used 4.8 vCPU-hours."]}}